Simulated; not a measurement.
{"formula": "Li2Cu2PoO6", "space_group": "C2/m", "property": "effective masses", "method": {"name": "r²SCAN without spin–orbit coupling or phonons, as the bare bands' conductivity masses, averaged over each edge's carriers at 300 K", "program": "The DFT code and BoltzTraP2 26.3.1"}, "notes": ["A carrier's mass is the harmonic mean over directions.", "The distance to the next band is the least at one k-point, among the states within 0.1 eV of the edge.", "The masses are averaged over magnetic domains.", "Spin–orbit coupling on its heavy atoms can change the masses markedly.", "The moments are held in their order, which a real crystal may have lost at 300 K. Another order, even of nearly the same energy, can halve or double a heavy mass.", "The remaining notes are on the crystal's structure and ground state.", "Nearly all the compounds of Po from which the hull is built are copies of like elements' compounds, so a missing competing phase is likelier than usual.", "r²SCAN can choose the wrong magnetic order, or give one to a crystal that really has none."], "caution": "Some of these results are doubtful; see the notes after them.", "values": {"electron_mass_mₑ": 0.9, "electron_masses_by_direction_mₑ": {"along b": 0.63, "normal to the ab plane": 0.83, "along a": 1.9}, "electron_density_of_states_mass_mₑ": 0.91, "effective_density_of_conduction_states_at_300_K_per_cm3": 2.2e+19, "distance_to_the_next_conduction_band_of_its_spin_eV": 0.36, "hole_mass_mₑ": 14, "hole_masses_by_direction_mₑ": {"along b": 10, "at 11° from the normal to the bc plane": 11, "at 11° from c": 33}, "hole_density_of_states_mass_mₑ": 18, "effective_density_of_valence_states_at_300_K_per_cm3": 2e+21, "distance_to_the_next_valence_band_of_its_spin_eV": 0.05}, "structure": {"cell": {"a": 5.824, "b": 8.816, "c": 5.457, "beta": 115.09}, "sites": [["Li", "4g", 0, 0.2133, 0], ["Cu", "4h", 0, 0.3379, 0.5], ["Po", "2c", 0, 0, 0.5], ["O", "4i", 0.2561, 0, 0.3229], ["O", "8j", 0.1868, 0.1775, 0.7487]], "relaxed_in": "r²SCAN", "starting_structure": "a guess, made by putting other elements into another crystal's structure, with its cell estimated from like compounds, by learned potentials and a fit to DFT's volumes"}, "ground_state": {"method": "r²SCAN", "program": "dft", "energy_above_hull_meV_per_atom": 86, "magnetic_order": "antiferromagnetic"}, "notes_on_the_results": {"notes": ["The gap of these bands, 0.90 eV, is well under HSE06's, 2.25, but HSE06 can overstate the gaps of such compounds, so either may be the nearer.", "The magnetic cell is twice as large as the crystal's primitive cell. That folds the bands, so the next band can be the same one, brought from another wavevector.", "The remaining notes are on the crystal's structure and ground state.", "Without a U, the gap in r²SCAN of a compound with moments on an open d shell can be several times too narrow."], "on_the_method": {"known_error": "We have no test on magnets or on bands as narrow as its holes', whose masses depend strongly on the functional, and whose real carriers often hop as small polarons."}}, "run_times": {"this_property": ["r²SCAN single point with band energies, 6 runs (22 atoms, 192 k-points, spin-polarised): from 77 s (bands at 1 k-point) to 3.7 min (bands at 320 k-points) on 16 vCPUs (Intel Xeon), summing to 15 min.", "BoltzTraP2, band interpolation and Boltzmann transport (22 atoms, 12 bands, 635 irreducible k-points): 10 s on 4 vCPUs (AMD EPYC).", "Together these used 4.0 vCPU-hours."]}}